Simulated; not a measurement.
{"material": "P3₁21 Te(10-10) on P4/nmm BiOF(001)", "family": "junctions of semiconductors and insulators", "design": {"substrate": "BiOF", "film": "Te", "fit": 1}, "method": "One abrupt interface between two stoichiometric slabs in vacuum, at 0 K, with the film strained to the substrate. Indices are on the axes of each space group's standard setting. Each crystal was relaxed beforehand in r²SCAN+rVV10 in VASP. The learned potential PET-MAD ranked its faces and endings, and with D3 chose the arrangement, and but for magnetic metals and some other magnets set the film's thinning and inner displacements and each slab's far face, which DFT holds as they are. r²SCAN+rVV10 in our DFT code (PAW, 480 eV, dipole correction) relaxed up to 6 Å on each side of the interface, and the same atoms of each slab alone, for up to three pairs of endings. The values are those of the pair with the highest work of separation less the cost of its two cuts, which is the potential's less what the bare slabs gain in DFT. Band edges are those of the unstrained bulk crystals in HSE06, plus any spin–orbit shift, lined up by the atoms' potentials in each slab's middle, and followed to the interface along any field there. The spin–orbit shifts of BiOF and Te are HSE06's own, on that build. They're how far the whole zone's edges move, against the mean potential, when the coupling is turned on.", "check_against_measurements": {"summary": "The valence offsets were compared with published measurements on 103 pairs, whatever face was measured, and the conduction offsets on 40, many of them derived from measured gaps. They were 0.91 and 0.93 eV off (root mean square). Half of the valence offsets were within 0.38 eV, but 19 missed by over 1 eV, and the worst by 3.9 eV. Sorted afterwards, those with a face that is said to be made neutral by a partly filled plane, or with a warning of a field, did no better than predicting no change, and those with a gap of over 6 eV were about 1.2 eV off. The work and the dipole are unchecked. About a fifth of the library was added after this comparison: most of its magnets, ordered alloys and semimetals, every crystal of over 24 atoms, and those with Pr, Nd or a noble gas.", "properties": {"valence offset": {"bar": "missed, with a mean error in a change of 0.92 eV, against a bar of 0.35 and 1.76 for predicting no change", "least_change_taken_as_resolved": "0.95 eV"}, "conduction offset": {"bar": "missed, with a mean error in a change of 0.70 eV, against a bar of 0.35 and 1.42 for predicting no change", "least_change_taken_as_resolved": "0.95 eV"}}}, "warnings": ["Nothing tests how far the two crystals would react in time, or whether this interface could be grown. Other faces, endings or oxygen contents can give very different values."], "caution": "Some of these results are doubtful; see the notes after them.", "substrate": {"formula": "BiOF", "space_group": "P4/nmm", "lattice_lengths_A": [3.729, 3.729, 6.179], "face": "(001)", "cells_in_the_ending": 1, "outer_planes_before_relaxing": "F, Bi at 0.8 Å, O₂ at 2.1 Å", "on_the_relaxed_bare_face": "each element's outermost atom lies at a depth of 0.0 Å for F, 0.8 Å for Bi and 2.1 Å for O", "hse06_gap_eV": 4.09, "r2scan_rvv10_gap_without_spin_orbit_coupling_eV": 3.78, "spin_orbit_coupling_included": true, "bare_ionisation_energy_eV": 7.47, "bare_electron_affinity_eV": 3.39}, "film": {"formula": "Te", "space_group": "P3_121", "lattice_lengths_A": [4.467, 4.467, 5.95], "face": "(10-10)", "cells_in_the_ending": 1, "outer_planes_before_relaxing": "Te, Te at 1.0 Å, Te at 2.1 Å", "note": "The lattice lengths are the unstrained crystal's, and the bare levels the strained film's.", "hse06_gap_eV": 0.36, "r2scan_rvv10_gap_without_spin_orbit_coupling_eV": 0.34, "spin_orbit_coupling_included": true, "bare_ionisation_energy_eV": 4.78, "bare_electron_affinity_eV": 4.43}, "fit": "4 cells of Te(10-10) on 8 of BiOF(001), with [1-21-3] along [100], in 111.2 Å² and 216 atoms; the film is strained by +4.9% and −0.2% in the plane and −1.6% along its normal", "values": {"valence_offset_eV": 2.58, "conduction_offset_eV": -1.14, "work_of_separation_J_per_m2": 0.29, "shortest_distance_across_A": 2.89, "interface_dipole_eV": -0.11, "alignment": "straddling (type I), with the lower conduction edge in Te and the higher valence edge in Te"}, "standard_errors": {}, "definitions": {"valence_offset_eV": "The film's valence edge less the substrate's.", "conduction_offset_eV": "The film's conduction edge less the substrate's.", "work_of_separation_J_per_m2": "The energy to part the interface into two relaxed slabs, with the film still strained.", "shortest_distance_across_A": "The shortest distance between an atom of the substrate and one of the film.", "interface_dipole_eV": "How far joining raises the film's levels against the substrate's, from where a common vacuum level puts them."}, "search": ["the learned potential PET-MAD, with D3's dispersion, relaxed 32 placings, and has a work of separation of 0.30 J/m² for this one", "BiOF ends, before relaxing and in one cell of its face, in F, Bi at 0.8 Å, O₂ at 2.1 Å", "Te ends, before relaxing and in one cell of its face, in Te, Te at 1.0 Å, Te at 2.1 Å", "Te is chiral, and the search may have laid it in either hand"], "other_endings": [], "bonding": "shortest distance across 2.89 Å (Te–F, the film's atom first); contacts within 1.17 times their covalent radii and 0.7 Å of both atoms' shortest: none", "structure": {"cell_A": [[-7.458, 0.0, 0.0], [-3.729, -14.916, 0.0], [0.0, 0.0, 53.76]], "symbols": "F Bi O O Bi F F Bi O O Bi F F Bi O O Bi F F Bi O O Bi F F Bi O O Bi F F Bi O O Bi F F Bi O O Bi F F Bi O O Bi F F Bi O O Bi F F Bi O O Bi F F Bi O O Bi F F Bi O O Bi F F Bi O O Bi F F Bi O O Bi F F Bi O O Bi F F Bi O O Bi F F Bi O O Bi F F Bi O O Bi F F Bi O O Bi F F Bi O O Bi F F Bi O O Bi F F Bi O O Bi F F Bi O O Bi F F Bi O O Bi F Te Te Te Te Te Te Te Te Te Te Te Te Te Te Te Te Te Te Te Te Te Te Te Te Te Te Te Te Te Te Te Te Te Te Te Te Te Te Te Te Te Te Te Te Te Te Te Te Te Te Te Te Te Te Te Te Te Te Te Te Te Te Te Te Te Te Te Te Te Te Te Te", "substrate_atoms": 144, "positions_from_the_learned_potential_A": [[-5.46, -11.01, 6.83], [-7.56, -9.44, 7.66], [-7.47, -11.21, 8.96], [-5.61, -9.34, 8.97], [-5.64, -11.25, 10.25], [-7.41, -9.25, 11.13], [-5.59, -11.19, 13.01], [-7.46, -9.32, 13.86], [-7.46, -11.19, 15.15], [-5.59, -9.32, 15.15], [-5.59, -11.19, 16.45], [-7.46, -9.32, 17.3], [-5.58, -11.32, 19.19], [-7.54, -9.35, 20.05], [-7.5, -11.18, 21.33], [-5.62, -9.32, 21.28], [-5.62, -11.07, 22.66], [-7.21, -9.34, 23.44], [-5.46, -7.28, 6.83], [-7.56, -5.71, 7.66], [-7.47, -7.48, 8.96], [-5.61, -5.61, 8.97], [-5.64, -7.52, 10.25], [-7.41, -5.52, 11.13], [-5.59, -7.46, 13.01], [-7.46, -5.59, 13.86], [-7.46, -7.46, 15.15], [-5.59, -5.59, 15.15], [-5.59, -7.46, 16.45], [-7.46, -5.59, 17.3], [-5.44, -7.31, 19.19], [-7.44, -5.52, 20.06], [-7.46, -7.48, 21.32], [-5.58, -5.59, 21.39], [-5.68, -7.52, 22.66], [-7.45, -5.95, 23.49], [-5.46, -3.56, 6.83], [-7.56, -1.98, 7.66], [-7.47, -3.75, 8.96], [-5.61, -1.88, 8.97], [-5.64, -3.79, 10.25], [-7.41, -1.79, 11.13], [-5.59, -3.73, 13.01], [-7.46, -1.86, 13.86], [-7.46, -3.73, 15.15], [-5.59, -1.86, 15.15], [-5.59, -3.73, 16.45], [-7.46, -1.86, 17.3], [-5.73, -3.79, 19.2], [-7.46, -1.94, 20.08], [-7.43, -3.73, 21.41], [-5.58, -1.88, 21.39], [-5.54, -3.71, 22.63], [-7.42, -1.51, 23.51], [-9.19, -11.01, 6.83], [-3.83, -9.44, 7.66], [-3.74, -11.21, 8.96], [-9.34, -9.34, 8.97], [-9.37, -11.25, 10.25], [-3.68, -9.25, 11.13], [-9.32, -11.19, 13.01], [-3.73, -9.32, 13.86], [-3.73, -11.19, 15.15], [-9.32, -9.32, 15.15], [-9.32, -11.19, 16.45], [-3.73, -9.32, 17.3], [-9.39, -11.04, 19.18], [-3.69, -9.3, 20.05], [-3.75, -11.19, 21.35], [-9.34, -9.32, 21.38], [-9.31, -11.27, 22.64], [-4.07, -9.48, 23.48], [-9.19, -7.28, 6.83], [-3.83, -5.71, 7.66], [-3.74, -7.48, 8.96], [-1.88, -5.61, 8.97], [-1.91, -7.52, 10.25], [-3.68, -5.52, 11.13], [-1.86, -7.46, 13.01], [-3.73, -5.59, 13.86], [-3.73, -7.46, 15.15], [-1.86, -5.59, 15.15], [-1.86, -7.46, 16.45], [-3.73, -5.59, 17.3], [-1.98, -7.54, 19.2], [-3.77, -5.66, 20.06], [-3.73, -7.45, 21.38], [-1.84, -5.59, 21.34], [-9.3, -7.38, 22.63], [-3.45, -5.44, 23.49], [-1.73, -3.56, 6.83], [-3.83, -1.98, 7.66], [-3.74, -3.75, 8.96], [-1.88, -1.88, 8.97], [-1.91, -3.79, 10.25], [-3.68, -1.79, 11.13], [-1.86, -3.73, 13.01], [-3.73, -1.86, 13.86], [-3.73, -3.73, 15.15], [-1.86, -1.86, 15.15], [-1.86, -3.73, 16.45], [-3.73, -1.86, 17.3], [-1.61, -3.72, 19.21], [-3.75, -1.77, 20.07], [-3.73, -3.74, 21.35], [-1.86, -1.86, 21.38], [-1.99, -3.74, 22.7], [-3.63, -2.2, 23.55], [-5.46, -14.74, 6.83], [-7.56, -13.17, 7.66], [-3.74, -0.02, 8.96], [-5.61, -13.07, 8.97], [-1.91, -0.06, 10.25], [-7.41, -12.98, 11.13], [-1.86, 0.0, 13.01], [-7.46, -13.05, 13.86], [-3.73, 0.0, 15.15], [-5.59, -13.05, 15.15], [-1.86, 0.0, 16.45], [-7.46, -13.05, 17.3], [-2.05, -0.01, 19.19], [-7.43, -13.1, 20.06], [-3.73, -0.0, 21.39], [-5.61, -13.07, 21.36], [-1.79, -0.02, 22.64], [-7.78, -12.92, 23.5], [-9.19, -14.74, 6.83], [-3.83, -13.17, 7.66], [-0.02, -0.02, 8.96], [-9.34, -13.07, 8.97], [-5.64, -0.06, 10.25], [-3.68, -12.98, 11.13], [-5.59, 0.0, 13.01], [-3.73, -13.05, 13.86], [0.0, 0.0, 15.15], [-9.32, -13.05, 15.15], [-5.59, 0.0, 16.45], [-3.73, -13.05, 17.3], [-5.39, -0.11, 19.2], [-3.8, -12.99, 20.06], [-3.74, -14.9, 21.31], [-9.35, -13.03, 21.31], [-9.42, -14.84, 22.69], [-3.59, -13.22, 23.47], [-8.69, -12.33, 46.93], [-9.28, -9.78, 46.03], [-4.44, -9.98, 44.94], [-7.4, -10.66, 43.12], [-3.21, -11.77, 42.16], [-3.05, -8.21, 41.11], [-8.79, -12.54, 39.34], [-9.27, -9.9, 38.35], [-4.45, -10.08, 37.3], [-7.39, -10.68, 35.53], [-3.21, -11.77, 34.55], [-3.05, -8.21, 33.5], [-8.79, -12.54, 31.72], [-9.27, -9.9, 30.74], [-4.45, -10.14, 29.74], [-7.36, -10.78, 27.95], [-3.12, -11.92, 26.9], [-2.97, -8.38, 26.06], [-0.3, -1.14, 46.93], [-4.62, -13.51, 46.03], [-7.24, -13.71, 44.94], [-10.2, -14.39, 43.12], [-2.28, -0.58, 42.16], [-5.85, -11.94, 41.11], [-0.4, -1.35, 39.34], [-4.61, -13.63, 38.35], [-7.25, -13.8, 37.3], [-10.18, -14.41, 35.53], [-2.28, -0.58, 34.55], [-5.85, -11.94, 33.5], [-0.4, -1.35, 31.72], [-4.61, -13.63, 30.74], [-7.25, -13.87, 29.74], [-10.19, -14.55, 27.94], [-2.26, -0.77, 26.86], [-5.76, -12.13, 26.06], [-3.09, -4.87, 46.93], [-3.68, -2.32, 46.03], [-6.31, -2.53, 44.94], [-1.81, -3.2, 43.12], [-5.08, -4.31, 42.16], [-4.92, -0.75, 41.11], [-3.19, -5.08, 39.34], [-3.68, -2.45, 38.35], [-6.32, -2.62, 37.3], [-1.8, -3.22, 35.53], [-5.08, -4.31, 34.55], [-4.92, -0.75, 33.5], [-3.19, -5.08, 31.72], [-3.68, -2.45, 30.74], [-6.32, -2.68, 29.74], [-1.83, -3.35, 27.97], [-5.1, -4.5, 26.84], [-4.92, -0.97, 26.02], [-5.89, -8.6, 46.93], [-6.48, -6.05, 46.03], [-1.65, -6.26, 44.94], [-4.6, -6.93, 43.12], [-7.88, -8.04, 42.16], [-7.72, -4.48, 41.11], [-5.99, -8.81, 39.34], [-6.48, -6.17, 38.35], [-1.66, -6.35, 37.3], [-4.59, -6.95, 35.53], [-7.88, -8.04, 34.55], [-7.72, -4.48, 33.5], [-5.99, -8.81, 31.72], [-6.48, -6.17, 30.74], [-1.66, -6.4, 29.73], [-4.58, -7.06, 27.96], [-7.79, -8.15, 26.91], [-7.78, -4.67, 26.02]], "relaxed_positions_A": [[-5.46, -11.01, 6.83], [-7.56, -9.44, 7.66], [-7.47, -11.21, 8.96], [-5.61, -9.34, 8.97], [-5.64, -11.25, 10.25], [-7.41, -9.25, 11.13], [-5.59, -11.19, 13.01], [-7.46, -9.32, 13.86], [-7.46, -11.19, 15.15], [-5.59, -9.32, 15.15], [-5.59, -11.19, 16.45], [-7.46, -9.32, 17.3], [-5.58, -11.29, 19.19], [-7.52, -9.34, 20.04], [-7.49, -11.18, 21.32], [-5.62, -9.32, 21.28], [-5.6, -11.09, 22.63], [-7.26, -9.35, 23.42], [-5.46, -7.28, 6.83], [-7.56, -5.71, 7.66], [-7.47, -7.48, 8.96], [-5.61, -5.61, 8.97], [-5.64, -7.52, 10.25], [-7.41, -5.52, 11.13], [-5.59, -7.46, 13.01], [-7.46, -5.59, 13.86], [-7.46, -7.46, 15.15], [-5.59, -5.59, 15.15], [-5.59, -7.46, 16.45], [-7.46, -5.59, 17.3], [-5.47, -7.34, 19.18], [-7.44, -5.53, 20.05], [-7.46, -7.48, 21.31], [-5.59, -5.6, 21.38], [-5.66, -7.52, 22.64], [-7.45, -5.92, 23.45], [-5.46, -3.56, 6.83], [-7.56, -1.98, 7.66], [-7.47, -3.75, 8.96], [-5.61, -1.88, 8.97], [-5.64, -3.79, 10.25], [-7.41, -1.79, 11.13], [-5.59, -3.73, 13.01], [-7.46, -1.86, 13.86], [-7.46, -3.73, 15.15], [-5.59, -1.86, 15.15], [-5.59, -3.73, 16.45], [-7.46, -1.86, 17.3], [-5.7, -3.77, 19.21], [-7.46, -1.93, 20.07], [-7.44, -3.73, 21.4], [-5.59, -1.88, 21.38], [-5.55, -3.72, 22.62], [-7.47, -1.54, 23.48], [-9.19, -11.01, 6.83], [-3.83, -9.44, 7.66], [-3.74, -11.21, 8.96], [-9.34, -9.34, 8.97], [-9.37, -11.25, 10.25], [-3.68, -9.25, 11.13], [-9.32, -11.19, 13.01], [-3.73, -9.32, 13.86], [-3.73, -11.19, 15.15], [-9.32, -9.32, 15.15], [-9.32, -11.19, 16.45], [-3.73, -9.32, 17.3], [-9.39, -11.08, 19.19], [-3.7, -9.31, 20.04], [-3.74, -11.19, 21.33], [-9.33, -9.31, 21.36], [-9.3, -11.25, 22.62], [-4.04, -9.46, 23.43], [-9.19, -7.28, 6.83], [-3.83, -5.71, 7.66], [-3.74, -7.48, 8.96], [-1.88, -5.61, 8.97], [-1.91, -7.52, 10.25], [-3.68, -5.52, 11.13], [-1.86, -7.46, 13.01], [-3.73, -5.59, 13.86], [-3.73, -7.46, 15.15], [-1.86, -5.59, 15.15], [-1.86, -7.46, 16.45], [-3.73, -5.59, 17.3], [-1.95, -7.51, 19.19], [-3.76, -5.65, 20.06], [-3.73, -7.46, 21.37], [-1.85, -5.59, 21.34], [-9.3, -7.39, 22.62], [-3.51, -5.44, 23.46], [-1.73, -3.56, 6.83], [-3.83, -1.98, 7.66], [-3.74, -3.75, 8.96], [-1.88, -1.88, 8.97], [-1.91, -3.79, 10.25], [-3.68, -1.79, 11.13], [-1.86, -3.73, 13.01], [-3.73, -1.86, 13.86], [-3.73, -3.73, 15.15], [-1.86, -1.86, 15.15], [-1.86, -3.73, 16.45], [-3.73, -1.86, 17.3], [-1.68, -3.74, 19.2], [-3.75, -1.78, 20.07], [-3.72, -3.74, 21.34], [-1.86, -1.86, 21.37], [-1.97, -3.73, 22.68], [-3.63, -2.16, 23.51], [-5.46, -14.74, 6.83], [-7.56, -13.17, 7.66], [-3.74, -0.02, 8.96], [-5.61, -13.07, 8.97], [-1.91, -0.06, 10.25], [-7.41, -12.98, 11.13], [-1.86, 0.0, 13.01], [-7.46, -13.05, 13.86], [-3.73, 0.0, 15.15], [-5.59, -13.05, 15.15], [-1.86, 0.0, 16.45], [-7.46, -13.05, 17.3], [-2.01, -0.0, 19.19], [-7.44, -13.09, 20.05], [-3.73, 0.0, 21.38], [-5.61, -13.07, 21.34], [-1.78, -0.02, 22.64], [-7.76, -12.93, 23.46], [-9.19, -14.74, 6.83], [-3.83, -13.17, 7.66], [-0.02, -0.02, 8.96], [-9.34, -13.07, 8.97], [-5.64, -0.06, 10.25], [-3.68, -12.98, 11.13], [-5.59, 0.0, 13.01], [-3.73, -13.05, 13.86], [0.0, 0.0, 15.15], [-9.32, -13.05, 15.15], [-5.59, 0.0, 16.45], [-3.73, -13.05, 17.3], [-5.45, -0.11, 19.2], [-3.79, -13.0, 20.04], [-3.74, -14.91, 21.3], [-9.36, -13.04, 21.31], [-9.4, -14.85, 22.66], [-3.64, -13.22, 23.44], [-8.7, -12.39, 46.91], [-9.29, -9.85, 46.01], [-4.45, -10.05, 44.93], [-7.41, -10.72, 43.1], [-3.23, -11.83, 42.14], [-3.06, -8.28, 41.09], [-8.8, -12.6, 39.32], [-9.28, -9.97, 38.34], [-4.46, -10.14, 37.29], [-7.4, -10.74, 35.51], [-3.23, -11.83, 34.53], [-3.06, -8.28, 33.48], [-8.8, -12.6, 31.71], [-9.28, -9.97, 30.73], [-4.47, -10.18, 29.71], [-7.39, -10.82, 27.95], [-3.12, -11.92, 26.94], [-2.98, -8.34, 26.05], [-0.31, -1.2, 46.91], [-4.63, -13.57, 46.01], [-7.25, -13.78, 44.93], [-10.21, -14.45, 43.1], [-2.29, -0.64, 42.14], [-5.86, -12.0, 41.09], [-0.41, -1.42, 39.32], [-4.62, -13.7, 38.34], [-7.26, -13.87, 37.29], [-10.2, -14.47, 35.51], [-2.29, -0.64, 34.53], [-5.86, -12.0, 33.48], [-0.41, -1.42, 31.71], [-4.62, -13.7, 30.73], [-7.27, -13.9, 29.72], [-10.2, -14.58, 27.94], [-2.23, -0.74, 26.91], [-5.77, -12.1, 26.05], [-3.1, -4.93, 46.91], [-3.69, -2.39, 46.01], [-6.32, -2.59, 44.93], [-1.82, -3.26, 43.1], [-5.09, -4.37, 42.14], [-4.93, -0.82, 41.09], [-3.2, -5.15, 39.32], [-3.69, -2.51, 38.34], [-6.33, -2.68, 37.29], [-1.81, -3.28, 35.51], [-5.09, -4.37, 34.53], [-4.93, -0.82, 33.48], [-3.2, -5.15, 31.71], [-3.69, -2.51, 30.73], [-6.34, -2.71, 29.71], [-1.82, -3.37, 27.97], [-5.06, -4.46, 26.91], [-4.89, -0.94, 26.02], [-5.9, -8.66, 46.91], [-6.49, -6.12, 46.01], [-1.66, -6.32, 44.93], [-4.61, -6.99, 43.1], [-7.89, -8.1, 42.14], [-7.73, -4.55, 41.09], [-6.0, -8.88, 39.32], [-6.49, -6.24, 38.34], [-1.67, -6.41, 37.29], [-4.6, -7.01, 35.51], [-7.89, -8.1, 34.53], [-7.73, -4.55, 33.48], [-6.0, -8.88, 31.71], [-6.49, -6.24, 30.73], [-1.68, -6.44, 29.71], [-4.6, -7.08, 27.96], [-7.79, -8.16, 26.96], [-7.72, -4.63, 26.03]], "largest_force_eV_per_A": 0.074}, "notes_on_the_results": {"warnings": ["The comparison with measurements had no search of the whole zone, and took every spin–orbit shift from r²SCAN, so it doesn't test how the edges of BiOF and Te are found here."]}, "run_times": ["structure search with the learned potential PET-MAD and D3 (216 atoms): 738 s on 16 vCPUs (AMD EPYC).", "r²SCAN+rVV10 potentials and edges of a bulk crystal in our DFT code, 2 runs (3 to 6 atoms): 4 s each on 16 vCPUs (AMD EPYC).", "HSE06 band edges of a bulk crystal in our DFT code, 2 runs (3 to 6 atoms): 6 to 7 s each on 16 vCPUs (AMD EPYC).", "r²SCAN+rVV10 relaxation of a slab in our DFT code, 3 runs (72 to 216 atoms): 356 to 834 s each on 16 vCPUs (AMD EPYC, Intel Xeon).", "r²SCAN+rVV10 single point of a slab in our DFT code, 3 runs (72 to 216 atoms): 88 to 995 s each on 16 vCPUs (AMD EPYC, Intel Xeon).", "HSE06 band edges of BiOF, at listed points and over the zone, in our DFT code (6 atoms): 12 s on 16 vCPUs (AMD EPYC).", "HSE06 band edges of BiOF over the zone, without and with spin–orbit coupling, each started from r²SCAN, in our DFT code (6 atoms): 38 s on 16 vCPUs (Intel Xeon).", "HSE06 band edges of Te, at listed points and over the zone, in our DFT code (3 atoms): 18 s on 16 vCPUs (AMD EPYC).", "HSE06 band edges of Te over the zone, without and with spin–orbit coupling, each started from r²SCAN, in our DFT code (3 atoms): 130 s on 16 vCPUs (Intel Xeon)."]}